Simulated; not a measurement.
{"formula": "YNb2Ru5B2", "space_group": "Cmmm", "property": "orbital make-up of the electronic states", "method": {"name": "r²SCAN, with Löwdin's projections of the states", "program": "our DFT code", "known_error": "In our tests on 61 crystals, our DFT code and VASP agreed within 0.05 eV on a centre and 1 point on a share nine times in ten, but another choice of orbitals often changes a share by 10 to 60% of itself, and typically moves a centre by 0.1 eV, or by 0.3 for an early metal's d and 0.7 for a metal's p."}, "notes": ["Our DFT code projects the states on free atoms' orbitals, made orthogonal by Löwdin's method, and our own script averages over energy, so counts and shares are approximate.", "A shell's centre is the mean energy of the middle 80% of its filled states, over all its element's atoms, and its marks are the means around their 10% and 90% points. Its count includes its share of the bonds, so a formally empty shell has one too.", "Energies are from the Fermi level, and states are counted down to −12 eV, or −17 for Y 4d, Nb 4d and B 2p. A shell may have gaps between its marks, so its centre is a mean and needn't be a level. Weight in a distant band can pull a mark far out, and the centre too.", "Densities of states are of both spins, and are converged to about 5%, except beside narrow peaks and in dips. Those at the Fermi level are averaged over about 0.1 eV, so beside a steep edge they take in its tail.", "The rest of the states lies in shells that aren't named, such as most elements' outer s, or in no orbital, as between the atoms. Most metals' empty p shells aren't projected on, so their neighbours' counts and shares take in part of that weight.", "The d shell of Y is wide enough to take in part of the neighbours' states, so its weight in the filled states and at the Fermi level can be too high."], "structure": {"cell": {"a": 13.365, "b": 13.52, "c": 3.072}, "sites": [["Y", "4i", 0, 0.1759, 0], ["Nb", "4e", 0.25, 0.25, 0], ["Nb", "4g", 0.3251, 0, 0], ["Ru", "2c", 0.5, 0, 0.5], ["Ru", "2d", 0, 0, 0.5], ["Ru", "8q", 0.1088, 0.3317, 0.5], ["Ru", "8q", 0.1843, 0.1016, 0.5], ["B", "4g", 0.1214, 0, 0], ["B", "4i", 0, 0.3794, 0]], "relaxed_in": "r²SCAN", "starting_structure": "a guess, made by putting other elements into another crystal's structure, and relaxing or resizing it with learned potentials"}, "values": {"filled_shells": {"Y 4d": {"electrons_per_atom": 2.1, "centre_eV": -2.46, "lower_mark_eV": -5.7, "upper_mark_eV": -0.6}, "Nb 4d": {"electrons_per_atom": 3.9, "centre_eV": -2.85, "lower_mark_eV": -4.9, "upper_mark_eV": -0.8}, "Ru 4d": {"electrons_per_atom": 7.2, "centre_eV": -2.71, "lower_mark_eV": -5.1, "upper_mark_eV": -0.8}, "B 2p": {"electrons_per_atom": 2.4, "centre_eV": -4.02, "lower_mark_eV": -5.8, "upper_mark_eV": -1.2}}, "states_at_the_fermi_level_per_eV_per_atom": 0.36, "mean_states_per_eV_per_atom_in_ranges_from_the_fermi_level": {"−1.5 to 0 eV": 0.88, "−0.3 to 0 eV": 0.5, "0 to 0.3 eV": 0.29, "0 to 1.5 eV": 0.47}, "shares_at_the_fermi_level_percent": {"Ru 4d": 44, "Nb 4d": 28, "B 2p": 7, "Y 4d": 5, "the rest": 15}, "states_at_the_fermi_level_per_eV_per_atom_of_its_element": {"Y 4d": 0.19, "Nb 4d": 0.5, "Ru 4d": 0.32, "B 2p": 0.13}}, "ground_state": {"method": "r²SCAN", "program": "our DFT code", "energy_above_hull_meV_per_atom": 0, "magnetic_order": "none"}, "notes_on_the_results": {"notes": ["Within 1.5 eV of the Fermi level the density of states, per eV and atom and averaged over about 0.1 eV, is highest (1.30) at −1.35 eV. Within 1.5 eV of the Fermi level it is lowest (0.19) at +0.60 eV."]}, "run_times": {"this_property": ["Our DFT code, r²SCAN single point with density of states (20 atoms, 192 k-points, 1,029-point k-mesh for the density of states): 66 s on 16 vCPUs (AMD EPYC)."]}}